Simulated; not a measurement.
{"formula": "Ni15AlSi4", "space_group": "P4/mmm", "property": "magnetic ground state among collinear orders", "method": {"name": "r²SCAN", "program": "dft", "known_error": "On metals of V to Ni other than oxides and halides in our tests, it told rightly whether a magnet has a net moment or is an antiferromagnet in 82 of 96, made strong magnets' net moments 14% too large on average, and gave moments to 13 of 22 that have no magnetic order. Its competing phases and elements may have used any of our builds. Put on one zero, their energies agreed within 0.13 meV per atom in nine of ten, but about one magnetic run in fifty ended in another state."}, "notes": ["The moments are spins alone, and a site's is that within a sphere whose radius is about 0.4 of its atom's shortest bond.", "A label such as Ni1 counts that element's sites, in the structure's order.", "Moments that are too large can reverse the polarisation's sign, as they do in iron.", "In our tests r²SCAN made most magnetic metals' net moments too large, a few by over half. A weak moment can be several times too large, and even a large one may not be real."], "caution": "Some of these results are doubtful; see the notes after them.", "structure": {"cell": {"a": 3.477, "c": 17.385}, "sites": [["Ni", "1a", 0, 0, 0], ["Ni", "2e", 0, 0.5, 0.5], ["Ni", "2g", 0, 0, 0.2028], ["Ni", "2g", 0, 0, 0.4008], ["Ni", "4i", 0, 0.5, 0.1036], ["Ni", "4i", 0, 0.5, 0.3013], ["Al", "1c", 0.5, 0.5, 0], ["Si", "2h", 0.5, 0.5, 0.2006], ["Si", "2h", 0.5, 0.5, 0.4005]], "relaxed_in": "r²SCAN", "starting_structure": "a guess, made by putting other elements into another crystal's structure, and relaxing or resizing it with learned potentials"}, "values": {"magnetic_order": "ferromagnetic", "kind_of_order_is_decided_in_this_method": false, "net_moment_μB_per_formula_unit": 1.74, "magnetisation_T": 0.096, "site_moments_μB": {"Ni1": 0.27, "Ni2": 0.06, "Ni3": 0.16, "Ni4": 0.08, "Ni5": 0.22, "Ni6": 0.1}, "spin_polarisation_at_fermi_level_percent": -69, "list_of_orders": [{"order": "parallel spins", "energy_meV_per_magnetic_atom": 0}, {"order": "spins opposed in none of the Ni5–Ni5 pairs at 3.60 Å and all of the Ni3–Ni3 pairs at 10.33 Å", "energy_meV_per_magnetic_atom": 0.4}, {"order": "spins opposed in all of the Ni5–Ni5 pairs at 3.60 Å and all of the Ni3–Ni3 pairs at 10.33 Å (0.2 μB on only 2/7 of the Ni)", "energy_meV_per_magnetic_atom": 5.4}]}, "ground_state": {"method": "r²SCAN", "program": "dft", "energy_above_hull_meV_per_atom": 0}, "notes_on_the_results": {"notes": ["By their coarse meshes of k-points, the list's energies can be several meV off.", "The polarisation is averaged over about 0.1 eV, and is negative since it favours the minority spin.", "The magnetic order is undecided, since the lowest states are too close to rank with confidence. One of them has opposed spins and no net moment, and the values are for another. DFT often gives a metal weak moments that the real one lacks, so this one's may not be real.", "This is the lowest state found from 42 collinear starts. The list's distances and energies, per magnetic atom, are from rougher runs with fewer k-points, on the structure relaxed from parallel spins. With the full k-points, and relaxed only where that promised a gain, the best other state lies 0.7 meV per magnetic atom higher. The list leaves out the state without moments, which lies at +7.4. The atoms that count as magnetic here are 47% of the Ni."]}}